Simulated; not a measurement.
{"step": "Mo(N(CH3)2)(NH2)* → Mo(N(CH3)2)* + NH2*", "face": "β-Mo₂N(001)", "method": "r²SCAN+rVV10 single points in two plane-wave PAW programs, our DFT code and VASP 6.6.1 (at 600 eV, mostly on its GW or hard potentials, with real-space projectors and from a rough start in RPBE), on a saddle and the minima on its two sides, as rev-vdW-DF2 made them from a learned potential's path. They share the slab of 108 atoms, the k-mesh and the smearing. Both values are without spin, so that they can be compared. rev-vdW-DF2 found no moment at the saddle, though r²SCAN may have a lower, magnetic state. The minima needn't be the lowest states of the reactants and products, and a star marks what is adsorbed. This tests the programs, and says nothing of the functional's own error.", "bonded": {"before": "Mo to 4 Mo; N to 1 Mo (×2)", "top": "Mo to 4 Mo; N to 1 Mo; N to 2 Mo", "after": "Mo to 5 Mo; N to 1 Mo; N to 2 Mo"}, "top_above_the_minimum_before_it_eV": {"our DFT code": 1.071, "VASP": 1.072, "difference": "0.001 eV, 0.1% of their mean size"}, "top_above_the_minimum_after_it_eV": {"our DFT code": 0.172, "VASP": 0.165, "difference": "0.007 eV, 4.2% of their mean size"}, "run_times": ["r²SCAN+rVV10 single point on a slab in our DFT code, with a search for lower electronic states, 3 runs (121 atoms): 295 to 719 s each on 16 vCPUs (Intel Xeon)."]}